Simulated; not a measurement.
{"subject": "Diffusion of Cl along the coincidence interface of W(001) with TiN(001)", "series": ["Solutes and the host's own atoms diffusing along the coincidence interface of W(001) with TiN(001), in which the moving element changes", "Diffusion of Cl along interfaces of W (bcc), in which the liner or cap changes"], "method": "Plane-wave PAW r²SCAN, at a cutoff of 510 eV, with no spin–orbit coupling, zero-point energy, tunnelling or entropy. The periodic cell has 143 sites and one defect, 9.0 Å from its images. Its size is fixed, as are the atoms at its second interface, 14.6 Å away through the W and 8.7 Å on the other side. The perfect crystal's cell has 128 sites, and meshes that are about as dense. A learned potential proposed the defect's forms and the hops between them, some of several atoms at once, from 4.5 Å into the W, where heights are negative, to 1.0 Å beyond the interface. The guest wasn't tried on the sites of the TiN or inside that, where it may lie lower. An optimiser of ours then relaxed on r²SCAN's forces the forms that might be lowest, and the forms and saddles of the lowest routes, aiming at 0.03 eV/Å, on 5 k-points and with a Gaussian smearing of 0.25 eV. Those runs had no spin. It passed by those of the host's hops that the potential, corrected by the case's DFT results, put about 0.3 eV or more under their route's top. For some lesser hop it found only a path that stays under the route's top, and no saddle. Hops in which atoms pass from site to site in a ring round the cell were left out. Each relaxed hop was traced from end to end, in steps that move no atom by more than about 1 Å, so a short one may have no points but its ends and its top. No frequencies were calculated. Each energy is a single point on 30 k-points, with a search for lower electronic states, extrapolated from a smearing of 0.15 eV. There the program solves a few k-points and interpolates to the rest, and the search's trials take a coarser mesh. The other methods are such single points on r²SCAN's deciding structures, on 30 k-points, scaled to their own volume of W: PBEsol (480 eV, lengths × 0.9952) and RPBE (480 eV, lengths × 1.0091). Lengths, charges and moments are r²SCAN's. A route is a chain of hops that carries Cl on without end, at least partly along the named direction, and its migration barrier is its highest point over that defect's lowest form. A guest and its vacancy or extra atom travel together, within about half the cell's width, so routes on which they part are left out. Each activation energy counts from the lowest state in its own cell, so where the interface binds the mover it can have a higher one than the crystal and still carry more. An activation energy adds the cost of forming that defect from the lowest state of Cl in the same cell, with the host's atoms taken from or given to the perfect crystal.", "known_errors": "In random cases without a gap, a second search, twice as hard and on another potential, changed the easiest direction's value by 0.03 eV on average (2% of the mean value), and by over 0.1 eV in 4 of 32, and the other direction's by 0.02 eV on average (1% of the mean value), and by over 0.1 eV in 3 of 32. In tests, mostly of metals' grain boundaries, a new search in a cell of about twice the area changed the easiest direction's value by 0.15 eV on average (8% of the mean value), and by over 0.1 eV in 7 of 12, and the other direction's by 0.13 eV on average (6% of the mean value), and by over 0.1 eV in 3 of 11. One ordered boundary or interface at 0 K isn't a real one, which is more disordered and has many routes.", "lab_check": "This sort missed its lab check, of activation energies along wires' interfaces. Differences between liners or caps were off by 0.39 eV, or 128% of their measured size. Real liners and caps are often amorphous, and ours are crystals.", "clean_interface": {"method": "r²SCAN", "surface_cells_of_wire_and_partner": [8, 9], "angle_between_their_shortest_lattice_vectors_deg": 45.0, "wire_strain_percent": 0, "partner_principal_strains_percent": [-0.2, -0.2], "wire_thickness_A": 14.6, "partner_thickness_A": 8.7, "wire_atoms_in_a_full_layer": 8, "wire_atoms_added_at_the_interface": -1, "wires_outer_layers": [{"atoms": 7, "spacing_from_the_partners_first_layer_A": 2.14}], "pairs_across_the_interface": {"W-N": {"shortest_A": 2.17, "within_2.8_A": {"pairs_per_nm2": 8.7, "mean_A": 2.23}}, "W-Ti": {"shortest_A": 2.57, "within_3.86_A": {"pairs_per_nm2": 39.8, "mean_A": 3.21}}}, "work_of_separation_J_m2": 2.54, "parted_face": "The faces keep the interface's own arrangement or number of atoms, so they aren't both perfect.", "work_of_adhesion_against_a_perfect_face_J_m2": 2.47, "work_of_parting_one_layer_within_the_wire_J_m2": 5.62, "found_by": "learned potentials' searches over translations and the number of the wire's atoms, with the lowest forms relaxed in r²SCAN. The orientation and termination were chosen, and the interface was kept sharp."}, "doubts": ["Some of these results are doubtful; see the notes after them."], "in_the_perfect_crystal": [{"defect": "Cl on a site", "searched": {"PET-MAD": {"starts": 5, "forms": 1}, "r²SCAN": {"forms": 1}}, "forms": [{"form": "A", "Cl": {"neighbours_A": {"W": [2.47, 2.47, 2.47, 2.47, 2.69]}, "next_atom_beyond_those_A": 3.11, "Voronoi_volume_A3": 15.8, "from_the_nearest_W_site_A": 0.56, "Bader_charge_e": -0.8}, "over_the_lowest_form_eV": {"r²SCAN": 0.0}}], "lowest_form_over_the_lowest_state_of_Cl_here_eV": {"r²SCAN": 0.0, "PBEsol": 0.0, "RPBE": 0.0}}, {"defect": "Cl in place of W, with one W vacancy", "searched": {"PET-MAD": {"starts": 27, "forms": 11, "paths": 104}, "r²SCAN": {"forms": 2, "paths": 1}}, "forms": [{"form": "A", "Cl": {"neighbours_A": {"W": [2.64, 2.64, 2.64, 2.64, 2.64, 2.65]}, "next_atom_beyond_those_A": 3.46, "Voronoi_volume_A3": 19.5, "from_the_nearest_W_site_A": 1.37, "Bader_charge_e": -0.74}, "emptiest_W_site_before_it_was_emptied": {"neighbours_A": {"W": [2.74, 2.74, 2.74, 2.74, 2.74, 2.74, 2.74, 2.74, 3.17, 3.17, 3.17, 3.17, 3.17, 3.17]}, "next_atom_beyond_those_A": 4.48, "Voronoi_volume_A3": 15.9}, "nearest_atom_to_that_site_now_A": 1.37, "Cl_to_that_A": 1.37, "over_the_lowest_form_eV": {"r²SCAN": 0.0}}, {"form": "B", "Cl": {"neighbours_A": {"W": [2.43, 2.43, 2.48, 2.49, 2.62]}, "next_atom_beyond_those_A": 3.14, "Voronoi_volume_A3": 15.8, "from_the_nearest_W_site_A": 0.64, "Bader_charge_e": -0.8}, "emptiest_W_site_before_it_was_emptied": {"neighbours_A": {"W": [2.74, 2.74, 2.74, 2.74, 2.74, 2.74, 2.74, 2.74, 3.17, 3.17, 3.17, 3.17, 3.17, 3.17]}, "next_atom_beyond_those_A": 4.48, "Voronoi_volume_A3": 15.9}, "nearest_atom_to_that_site_now_A": 2.72, "Cl_to_that_A": 4.02, "over_the_lowest_form_eV": {"r²SCAN": 1.67}}], "lowest_form_over_the_lowest_state_of_Cl_here_eV": {"r²SCAN": 1.75, "PBEsol": 1.98, "RPBE": 1.65}, "main_hops": [{"hop": 1, "between_forms": ["A", "B"], "atoms_that_move_A": [["W", 2.74], ["Cl", 1.1]], "Cl_at_the_top": {"neighbours_A": {"W": [2.45, 2.48, 2.49, 2.52]}, "next_atom_beyond_those_A": 2.85, "Voronoi_volume_A3": 16.8, "Bader_charge_e": -0.78}, "top_over_its_two_ends_eV": {"r²SCAN": [2.94, 1.27]}, "top_over_the_lowest_form_eV": {"r²SCAN": 2.94}}], "lowest_route_in_any_direction": {"hops_in_a_repeat": 4, "repeat_A": 3.17, "highest_hop": 1, "migration_barrier_eV": {"r²SCAN": 2.94, "PBEsol": 2.6, "RPBE": 2.6}}}, {"defect": "Cl as an interstitial, or on a site beside an interstitial W atom", "searched": {"PET-MAD": {"starts": 34, "forms": 1, "paths": 37}, "r²SCAN": {"forms": 1, "paths": 1}}, "forms": [{"form": "A", "Cl": {"neighbours_A": {"W": [2.15, 2.15, 2.15, 2.16]}, "next_atom_beyond_those_A": 2.84, "Voronoi_volume_A3": 12.2, "from_the_nearest_W_site_A": 1.74, "Bader_charge_e": -1.09}, "over_the_lowest_form_eV": {"r²SCAN": 0.0}}], "lowest_form_over_the_lowest_state_of_Cl_here_eV": {"r²SCAN": 3.87, "PBEsol": 3.94, "RPBE": 3.78}, "main_hops": [{"hop": 1, "between_forms": ["A", "A"], "atoms_that_move_A": [["Cl", 1.12]], "Cl_at_the_top": {"neighbours_A": {"W": [2.13, 2.13, 2.15, 2.39, 2.41]}, "next_atom_beyond_those_A": 2.93, "Voronoi_volume_A3": 12.4, "Bader_charge_e": -1.08}, "top_over_its_two_ends_eV": {"r²SCAN": [0.11, 0.11]}, "top_over_the_lowest_form_eV": {"r²SCAN": 0.11}}], "lowest_route_in_any_direction": {"hops_in_a_repeat": 4, "repeat_A": 3.17, "highest_hop": 1, "migration_barrier_eV": {"r²SCAN": 0.11, "PBEsol": 0.08, "RPBE": 0.09}}}], "at_the_interface": [{"defect": "Cl on a site", "searched": {"PET-MAD": {"starts": 39, "forms": 25}, "r²SCAN": {"forms": 2}}, "forms": [{"form": "A", "Cl": {"height_A": -1.23, "neighbours_A": {"Ti": [2.45], "W": [2.53, 2.54, 2.76, 2.78, 3.04, 3.04, 3.07], "N": [2.82, 3.1]}, "next_atom_beyond_those_A": 3.12, "Voronoi_volume_A3": 17.0, "from_the_nearest_W_site_A": 2.44, "Bader_charge_e": -0.79}, "over_the_lowest_form_eV": {"r²SCAN": 0.0}}, {"form": "B", "Cl": {"height_A": -1.26, "neighbours_A": {"Ti": [2.48], "W": [2.62, 2.62, 2.63, 2.63, 3.0, 3.1, 3.12], "N": [2.81, 3.14, 3.15]}, "next_atom_beyond_those_A": 3.25, "Voronoi_volume_A3": 16.7, "from_the_nearest_W_site_A": 0.49, "Bader_charge_e": -0.8}, "over_the_lowest_form_eV": {"r²SCAN": 0.04}}], "lowest_form_over_the_lowest_state_of_Cl_here_eV": {"r²SCAN": 0.02, "PBEsol": 0.2, "RPBE": 0.05}}, {"defect": "Cl in place of W, with one W vacancy", "searched": {"PET-MAD": {"starts": 292, "forms": 257, "paths": 424}, "r²SCAN": {"forms": 34, "paths": 8, "further_tops_looked_at": 4}}, "forms": [{"form": "A", "Cl": {"height_A": -0.96, "neighbours_A": {"W": [2.33, 2.46], "Ti": [2.5, 2.58], "N": [2.55, 2.76]}, "next_atom_beyond_those_A": 3.48, "Voronoi_volume_A3": 19.2, "from_the_nearest_W_site_A": 1.32, "Bader_charge_e": -0.76}, "emptiest_W_site_before_it_was_emptied": {"height_A": -1.05, "neighbours_A": {"N": [2.38, 2.9], "W": [2.61, 2.72, 2.77, 2.79, 3.05, 3.11], "Ti": [2.62, 2.67]}, "next_atom_beyond_those_A": 3.16, "Voronoi_volume_A3": 15.7}, "nearest_atom_to_that_site_now_A": 1.74, "Cl_to_that_A": 1.74, "over_the_lowest_form_eV": {"r²SCAN": 0.0}}, {"form": "B", "Cl": {"height_A": -0.96, "neighbours_A": {"W": [2.33, 2.46], "Ti": [2.5, 2.57], "N": [2.55, 2.76]}, "next_atom_beyond_those_A": 3.48, "Voronoi_volume_A3": 19.2, "from_the_nearest_W_site_A": 1.31, "Bader_charge_e": -0.76}, "emptiest_W_site_before_it_was_emptied": {"height_A": -1.05, "neighbours_A": {"N": [2.39, 2.9], "W": [2.61, 2.72, 2.77, 2.78, 3.05, 3.11], "Ti": [2.61, 2.68]}, "next_atom_beyond_those_A": 3.16, "Voronoi_volume_A3": 15.7}, "nearest_atom_to_that_site_now_A": 1.75, "Cl_to_that_A": 1.75, "over_the_lowest_form_eV": {"r²SCAN": 0.02}}, {"form": "C", "Cl": {"height_A": -1.14, "neighbours_A": {"W": [2.35, 2.59, 2.84], "Ti": [2.44], "N": [2.81, 2.81]}, "next_atom_beyond_those_A": 3.07, "Voronoi_volume_A3": 18.1, "from_the_nearest_W_site_A": 2.18, "Bader_charge_e": -0.77}, "emptiest_W_site_before_it_was_emptied": {"height_A": -1.08, "neighbours_A": {"N": [2.17], "W": [2.55, 2.55], "Ti": [2.57]}, "next_atom_beyond_those_A": 2.88, "Voronoi_volume_A3": 16.2}, "nearest_atom_to_that_site_now_A": 2.29, "Cl_to_that_A": 2.58, "over_the_lowest_form_eV": {"r²SCAN": 0.05}}, {"form": "D", "Cl": {"height_A": -0.95, "neighbours_A": {"W": [2.33, 2.44], "Ti": [2.41, 2.77], "N": [2.6, 2.76]}, "next_atom_beyond_those_A": 3.44, "Voronoi_volume_A3": 19.5, "from_the_nearest_W_site_A": 1.49, "Bader_charge_e": -0.76}, "emptiest_W_site_before_it_was_emptied": {"height_A": -1.05, "neighbours_A": {"N": [2.39, 2.9], "W": [2.61, 2.72, 2.77, 2.78, 3.05, 3.11], "Ti": [2.61, 2.68]}, "next_atom_beyond_those_A": 3.16, "Voronoi_volume_A3": 15.7}, "nearest_atom_to_that_site_now_A": 1.84, "Cl_to_that_A": 1.84, "over_the_lowest_form_eV": {"r²SCAN": 0.28}}, {"form": "E", "Cl": {"height_A": -1.75, "neighbours_A": {"W": [2.61, 2.62, 2.64, 2.82, 2.91], "N": [2.95]}, "next_atom_beyond_those_A": 3.25, "Voronoi_volume_A3": 20.8, "from_the_nearest_W_site_A": 1.25, "Bader_charge_e": -0.7}, "emptiest_W_site_before_it_was_emptied": {"height_A": -1.05, "neighbours_A": {"N": [2.39, 2.9], "W": [2.61, 2.72, 2.77, 2.78, 3.05, 3.11], "Ti": [2.61, 2.68]}, "next_atom_beyond_those_A": 3.16, "Voronoi_volume_A3": 15.7}, "nearest_atom_to_that_site_now_A": 1.57, "Cl_to_that_A": 1.57, "over_the_lowest_form_eV": {"r²SCAN": 2.33}}], "lowest_form_over_the_lowest_state_of_Cl_here_eV": {"r²SCAN": 0.11, "PBEsol": 0.54, "RPBE": 0.0}, "main_hops": [{"hop": 1, "between_forms": ["D", "E"], "atoms_that_move_A": [["W", 3.03], ["Cl", 1.34]], "Cl_at_the_top": {"height_A": -1.26, "neighbours_A": {"W": [2.44, 2.48, 2.63], "Ti": [2.58], "N": [2.66]}, "next_atom_beyond_those_A": 3.12, "Voronoi_volume_A3": 18.9, "Bader_charge_e": -0.77}, "top_over_its_two_ends_eV": {"r²SCAN": [2.9, 0.86]}, "top_over_the_lowest_form_eV": {"r²SCAN": 3.19}}], "lowest_route_along_[010]": {"hops_in_a_repeat": 13, "repeat_A": {"[010]": 6.34, "[-100]": 6.34}, "highest_hop": 1, "migration_barrier_eV": {"r²SCAN": 3.19, "PBEsol": 3.07, "RPBE": 2.97}}, "lowest_route_along_[-100]": {"hops_in_a_repeat": 13, "repeat_A": {"[010]": 6.34, "[-100]": 6.34}, "highest_hop": 1, "migration_barrier_eV": {"r²SCAN": 3.19, "PBEsol": 3.07, "RPBE": 2.97}}}, {"defect": "Cl as an interstitial, or on a site beside an interstitial W atom", "searched": {"PET-MAD": {"starts": 332, "forms": 101, "paths": 576}, "r²SCAN": {"forms": 25, "paths": 22, "further_tops_looked_at": 46}}, "forms": [{"form": "A", "Cl": {"height_A": -1.12, "neighbours_A": {"Ti": [2.37], "W": [2.4, 2.4, 2.47]}, "next_atom_beyond_those_A": 2.81, "Voronoi_volume_A3": 16.1, "from_the_nearest_W_site_A": 2.32, "Bader_charge_e": -0.77}, "over_the_lowest_form_eV": {"r²SCAN": 0.0}}, {"form": "B", "Cl": {"height_A": -1.06, "neighbours_A": {"W": [2.31, 2.32, 2.36, 2.39], "Ti": [2.47], "N": [2.61]}, "next_atom_beyond_those_A": 3.05, "Voronoi_volume_A3": 14.6, "from_the_nearest_W_site_A": 1.33, "Bader_charge_e": -0.91}, "host_atoms_well_off_their_sites": 1, "over_the_lowest_form_eV": {"r²SCAN": 1.62}}, {"form": "C", "Cl": {"height_A": -0.98, "neighbours_A": {"W": [2.36, 2.41, 2.51], "Ti": [2.56, 2.72], "N": [2.59, 2.81]}, "next_atom_beyond_those_A": 3.53, "Voronoi_volume_A3": 17.6, "from_the_nearest_W_site_A": 1.57, "Bader_charge_e": -0.77}, "W_atom_farthest_off_a_site": {"height_A": -1.39, "neighbours_A": {"W": [2.55, 2.57, 2.66, 2.69, 2.87, 2.92, 2.99, 3.08], "Ti": [2.61], "N": [2.97]}, "next_atom_beyond_those_A": 3.21, "Voronoi_volume_A3": 16.7, "from_the_nearest_W_site_A": 2.41}, "Cl_to_that_A": 3.53, "host_atoms_well_off_their_sites": 2, "over_the_lowest_form_eV": {"r²SCAN": 1.64}}, {"form": "D", "Cl": {"height_A": -1.07, "neighbours_A": {"W": [2.32, 2.34, 2.37, 2.38], "Ti": [2.51], "N": [2.59]}, "next_atom_beyond_those_A": 3.02, "Voronoi_volume_A3": 14.7, "from_the_nearest_W_site_A": 1.0, "Bader_charge_e": -0.89}, "W_atom_farthest_off_a_site": {"height_A": -0.65, "neighbours_A": {"N": [1.96], "Cl": [2.34], "W": [2.46, 2.58]}, "next_atom_beyond_those_A": 2.7, "Voronoi_volume_A3": 13.8, "from_the_nearest_W_site_A": 1.58}, "Cl_to_that_A": 2.34, "host_atoms_well_off_their_sites": 1, "over_the_lowest_form_eV": {"r²SCAN": 1.64}}, {"form": "E", "Cl": {"height_A": -1.07, "neighbours_A": {"W": [2.32, 2.34, 2.38, 2.38], "Ti": [2.51], "N": [2.59]}, "next_atom_beyond_those_A": 3.02, "Voronoi_volume_A3": 14.7, "from_the_nearest_W_site_A": 1.0, "Bader_charge_e": -0.89}, "W_atom_farthest_off_a_site": {"height_A": -0.65, "neighbours_A": {"N": [1.96], "Cl": [2.34], "W": [2.46, 2.58]}, "next_atom_beyond_those_A": 2.7, "Voronoi_volume_A3": 13.8, "from_the_nearest_W_site_A": 1.58}, "Cl_to_that_A": 2.34, "host_atoms_well_off_their_sites": 1, "over_the_lowest_form_eV": {"r²SCAN": 1.64}}, {"form": "F", "Cl": {"height_A": -1.05, "neighbours_A": {"W": [2.32, 2.41, 2.52], "N": [2.47], "Ti": [2.75, 2.79]}, "next_atom_beyond_those_A": 3.12, "Voronoi_volume_A3": 17.9, "from_the_nearest_W_site_A": 1.29, "Bader_charge_e": -0.77}, "W_atom_farthest_off_a_site": {"height_A": -0.7, "neighbours_A": {"N": [2.01]}, "next_atom_beyond_those_A": 2.43, "Voronoi_volume_A3": 15.5, "from_the_nearest_W_site_A": 1.75}, "Cl_to_that_A": 2.52, "host_atoms_well_off_their_sites": 2, "over_the_lowest_form_eV": {"r²SCAN": 1.69}}, {"form": "G", "Cl": {"height_A": -0.99, "neighbours_A": {"W": [2.39, 2.4, 2.51, 2.69], "Ti": [2.58, 2.77], "N": [2.59, 2.86]}, "next_atom_beyond_those_A": 3.45, "Voronoi_volume_A3": 16.2, "from_the_nearest_W_site_A": 0.95, "Bader_charge_e": -0.82}, "W_atom_farthest_off_a_site": {"height_A": -0.58, "neighbours_A": {"N": [1.97]}, "next_atom_beyond_those_A": 2.44, "Voronoi_volume_A3": 14.1, "from_the_nearest_W_site_A": 1.93}, "Cl_to_that_A": 2.69, "host_atoms_well_off_their_sites": 1, "over_the_lowest_form_eV": {"r²SCAN": 2.53}}], "lowest_form_over_the_lowest_state_of_Cl_here_eV": {"r²SCAN": 0.0, "PBEsol": 0.0, "RPBE": 0.08}, "main_hops": [{"hop": 1, "between_forms": ["one that isn't listed", "D"], "atoms_that_move_A": [["W", 2.17], ["Cl", 1.82], ["W", 1.4], ["W", 1.07]], "Cl_at_the_top": {"height_A": -0.96, "neighbours_A": {"W": [2.37, 2.42, 2.59, 2.81], "Ti": [2.54, 2.78], "N": [2.67, 2.71]}, "next_atom_beyond_those_A": 3.57, "Voronoi_volume_A3": 16.5, "Bader_charge_e": -0.81}, "top_over_the_lowest_form_eV": {"r²SCAN": 2.8}}, {"hop": 2, "between_forms": ["F", "E"], "atoms_that_move_A": [["Cl", 2.78], ["W", 1.61], ["W", 1.59], ["W", 0.93]], "Cl_at_the_top": {"height_A": -0.96, "neighbours_A": {"W": [2.36, 2.42, 2.62, 2.76], "Ti": [2.53, 2.79], "N": [2.68, 2.7]}, "next_atom_beyond_those_A": 3.58, "Voronoi_volume_A3": 16.5, "Bader_charge_e": -0.81}, "top_over_its_two_ends_eV": {"r²SCAN": [1.11, 1.16]}, "top_over_the_lowest_form_eV": {"r²SCAN": 2.8}}, {"hop": 3, "between_forms": ["B", "G"], "atoms_that_move_A": [["W", 1.63], ["Cl", 1.07], ["W", 1.04]], "Cl_at_the_top": {"height_A": -0.97, "neighbours_A": {"W": [2.32, 2.41, 2.43, 2.44], "Ti": [2.44, 2.99], "N": [2.65, 2.8]}, "next_atom_beyond_those_A": 3.51, "Voronoi_volume_A3": 15.1, "Bader_charge_e": -0.88}, "top_over_its_two_ends_eV": {"r²SCAN": [1.23, 0.33]}, "top_over_the_lowest_form_eV": {"r²SCAN": 2.86}}, {"hop": 4, "between_forms": ["D", "C"], "atoms_that_move_A": [["W", 2.89]], "W_at_the_top": {"height_A": -0.83, "neighbours_A": {"N": [2.04], "Cl": [2.43], "W": [2.47, 2.67], "Ti": [2.64]}, "next_atom_beyond_those_A": 2.84, "Voronoi_volume_A3": 16.7, "Bader_charge_e": 0.26}, "top_over_its_two_ends_eV": {"r²SCAN": [1.25, 1.25]}, "top_over_the_lowest_form_eV": {"r²SCAN": 2.89}}], "lowest_route_along_[010]": {"hops_in_a_repeat": 11, "repeat_A": {"[010]": 6.34, "[-100]": 6.34}, "highest_hop": 4, "migration_barrier_eV": {"r²SCAN": 2.89, "PBEsol": 2.77, "RPBE": 2.69}}, "lowest_route_along_[-100]": {"hops_in_a_repeat": 9, "repeat_A": {"[010]": 0.0, "[-100]": 12.68}, "highest_hop": 2, "migration_barrier_eV": {"r²SCAN": 2.8, "PBEsol": 2.72, "RPBE": 2.53}}}], "result": {"in the perfect crystal": {"carried_in_r²SCAN_by": "Cl as an interstitial, or on a site beside an interstitial W atom", "activation_energy_eV": {"r²SCAN": 3.98, "PBEsol": 4.02, "RPBE": 3.87}}, "along [010]": {"carried_in_r²SCAN_by": "Cl as an interstitial, or on a site beside an interstitial W atom", "activation_energy_eV": {"r²SCAN": 2.89, "PBEsol": 2.77, "RPBE": 2.77}}, "along [-100]": {"carried_in_r²SCAN_by": "Cl as an interstitial, or on a site beside an interstitial W atom", "activation_energy_eV": {"r²SCAN": 2.8, "PBEsol": 2.72, "RPBE": 2.61}}, "segregation_energy_eV_negative_if_bound": {"r²SCAN": -4.16, "PBEsol": -3.71, "RPBE": -3.74}, "easiest_top_over_the_lowest_state_in_the_perfect_crystal_eV": {"r²SCAN": -1.35, "PBEsol": -1.0, "RPBE": -1.12}, "easiest_direction_less_the_perfect_crystal_eV": {"r²SCAN": -1.18, "PBEsol": -1.3, "RPBE": -1.26}, "agreement": "The methods agree on the sign. In r²SCAN, PBEsol and RPBE the activation energy is lower along the interface. They span 0.12 eV, or 9% of the largest.", "with_the_segregation_energy_counted": {"about": "That difference plus the segregation energy is the change in the activation energy of the flux of Cl, while it's dilute and in equilibrium with the perfect crystal. A strongly bound one soon fills its sites, and then gains less.", "easiest_direction_less_the_perfect_crystal_eV": {"r²SCAN": -5.33, "PBEsol": -5.02, "RPBE": -5.0}, "agreement": "The methods agree on the sign. In r²SCAN, PBEsol and RPBE that flux has a lower activation energy along the interface. They span 0.33 eV, or 6% of the largest."}, "log10_rates": {"about": "The common logarithm of (kT/h) exp(−E/kT), per second, with that activation energy as E. The prefactor is assumed, and entropies and correlation are left out, so it may be off by a few powers of ten.", "at_100_C": {"easiest direction": {"r²SCAN": -24.9, "PBEsol": -23.8, "RPBE": -22.4, "spread": 2.5}, "perfect crystal": {"r²SCAN": -40.9, "PBEsol": -41.4, "RPBE": -39.4, "spread": 2.0}}, "at_400_C": {"easiest direction": {"r²SCAN": -7.8, "PBEsol": -7.2, "RPBE": -6.4, "spread": 1.4}, "perfect crystal": {"r²SCAN": -16.7, "PBEsol": -17.0, "RPBE": -15.8, "spread": 1.2}}}}, "structures": {"of": "Cl as an interstitial, or on a site beside an interstitial W atom, at the interface, relaxed in r²SCAN", "cell_A": [[6.3378, 6.3378, 0.0], [-6.3378, 6.3378, 0.0], [-0.3245, -0.1591, 23.2528]], "interface_at_z_A": 11.63, "symbols": "Ti N Ti N Ti N Ti N Ti N Ti N Ti N Ti N Ti N W W W W W W W W Ti N Ti N Ti N Ti N Ti N Ti N Ti N Ti N Ti N Ti N Ti N Ti N Ti N Ti N Ti N Ti N Ti N Ti N Ti N Ti N Ti N Ti N Ti N Ti N Ti N Ti N Ti N W W W W W W W W W W W W W W W W W W W W W W W W W W W W W W W W W W W W W W W W W W W W W W W W W W W W W W W W W W W W W W W Cl", "lowest_form_A": [[6.41, -4.27, 19.05], [-0.03, -0.02, 19.1], [2.07, -0.14, 19.0], [2.14, -2.21, 19.09], [4.22, -2.2, 18.96], [4.22, -4.28, 18.87], [10.56, -0.16, 19.13], [4.22, 4.1, 19.36], [6.41, 4.2, 19.0], [6.3, 1.95, 19.12], [8.38, 2.06, 19.04], [8.47, -0.02, 19.1], [8.36, -2.13, 18.97], [2.14, 1.96, 19.13], [4.22, 2.05, 19.14], [4.22, -0.14, 18.91], [6.37, -0.15, 19.0], [6.3, -2.21, 19.07], [5.82, -5.66, 21.23], [5.84, -2.35, 21.23], [2.57, -2.35, 21.23], [2.66, 0.99, 21.28], [9.19, -2.43, 21.35], [8.93, 0.67, 21.23], [5.76, 1.0, 21.26], [5.55, 3.93, 21.37], [6.4, 2.08, 12.78], [6.31, -0.06, 12.57], [8.41, -0.16, 12.74], [8.52, -2.21, 12.69], [4.3, 4.13, 12.82], [4.26, 2.06, 12.85], [4.26, -0.13, 12.68], [4.18, -2.2, 12.52], [6.3, -2.2, 12.82], [6.31, -4.35, 12.56], [2.07, 2.08, 12.74], [2.17, -0.02, 12.66], [2.06, -2.21, 12.79], [8.51, 1.94, 12.66], [4.26, -4.28, 12.67], [10.6, -0.13, 12.84], [0.07, -0.16, 12.79], [6.35, 4.13, 12.69], [6.33, -0.08, 14.78], [6.34, -2.21, 14.82], [8.48, -2.2, 14.86], [2.12, 2.02, 14.84], [4.22, 1.98, 14.81], [4.23, -0.1, 14.8], [4.21, -2.21, 14.75], [4.24, -4.31, 14.79], [6.34, -4.33, 14.77], [0.01, -0.09, 14.86], [2.16, -0.06, 14.8], [2.12, -2.2, 14.82], [8.49, 1.99, 14.79], [8.46, -0.1, 14.84], [10.56, -0.05, 14.8], [4.24, 4.13, 14.9], [6.34, 4.13, 14.86], [6.35, 2.02, 14.86], [6.32, -2.22, 16.86], [6.35, -4.32, 16.93], [2.15, 2.02, 16.99], [2.12, -0.09, 16.92], [4.23, -0.04, 16.96], [4.22, -2.2, 16.89], [4.24, -4.36, 16.97], [10.57, -0.11, 16.98], [-0.02, -0.06, 16.97], [6.34, 4.13, 16.95], [2.13, -2.22, 16.91], [8.44, 2.02, 16.93], [8.48, -0.06, 16.97], [8.46, -2.21, 16.94], [4.23, 4.12, 17.02], [4.23, 2.04, 16.99], [6.3, 2.01, 16.99], [6.34, -0.09, 16.91], [7.35, -3.94, 22.75], [7.35, -0.79, 22.74], [4.2, -0.78, 22.71], [4.2, 2.37, 22.89], [10.53, -0.75, 22.83], [4.2, -3.95, 22.71], [7.38, 2.4, 22.76], [1.04, -0.79, 22.74], [9.25, -2.2, 1.14], [9.26, 0.98, 1.11], [6.11, 0.95, 1.12], [6.11, 4.14, 1.14], [6.1, -5.36, 1.11], [6.09, -2.2, 1.1], [2.94, -2.2, 1.1], [2.92, 0.95, 1.12], [10.84, -0.61, 2.7], [4.5, -3.78, 2.66], [7.68, 2.55, 2.68], [1.34, -0.62, 2.68], [7.67, -3.79, 2.68], [7.67, -0.62, 2.68], [4.5, -0.62, 2.66], [4.5, 2.55, 2.71], [9.25, 0.97, 4.26], [2.91, -2.2, 4.25], [6.08, 4.13, 4.27], [6.08, -5.38, 4.26], [6.09, -2.2, 4.26], [6.08, 0.97, 4.26], [2.91, 0.96, 4.26], [9.26, -2.2, 4.27], [4.49, -3.8, 5.8], [4.49, -0.61, 5.8], [1.31, -0.62, 5.85], [7.66, -3.8, 5.83], [7.66, -0.61, 5.83], [7.65, 2.55, 5.84], [4.48, 2.55, 5.87], [10.82, -0.62, 5.86], [6.05, -2.2, 7.35], [6.08, 0.98, 7.4], [2.9, 0.94, 7.42], [9.23, -2.2, 7.41], [9.24, 0.98, 7.42], [2.9, -2.2, 7.4], [6.06, 4.13, 7.42], [6.08, -5.38, 7.4], [7.63, -0.57, 8.98], [7.64, 2.58, 9.04], [4.46, 2.55, 9.06], [10.8, -0.62, 9.05], [4.48, -3.79, 8.93], [4.48, -0.62, 8.93], [1.3, -0.65, 9.04], [7.63, -3.84, 8.98], [9.19, 1.12, 10.56], [3.2, -2.2, 10.49], [6.06, 4.13, 10.54], [5.95, -5.27, 10.52], [5.96, 0.86, 10.52], [2.85, 0.81, 10.56], [9.23, -2.2, 10.55], [6.76, -2.2, 10.5]], "top_of_the_easiest_route_A": [[6.41, -4.27, 19.05], [-0.03, -0.02, 19.1], [2.07, -0.14, 19.0], [2.14, -2.21, 19.09], [4.22, -2.2, 18.96], [4.22, -4.28, 18.87], [10.56, -0.16, 19.13], [4.22, 4.1, 19.36], [6.41, 4.2, 19.0], [6.3, 1.95, 19.12], [8.38, 2.06, 19.04], [8.47, -0.02, 19.1], [8.36, -2.13, 18.97], [2.14, 1.96, 19.13], [4.22, 2.05, 19.14], [4.22, -0.14, 18.91], [6.37, -0.15, 19.0], [6.3, -2.21, 19.07], [5.82, -5.66, 21.23], [5.84, -2.35, 21.23], [2.57, -2.35, 21.23], [2.66, 0.99, 21.28], [9.19, -2.43, 21.35], [8.93, 0.67, 21.23], [5.76, 1.0, 21.26], [5.55, 3.93, 21.37], [6.38, 2.05, 12.78], [6.3, -0.07, 12.58], [8.38, -0.16, 12.73], [8.48, -2.19, 12.61], [4.28, 4.15, 12.78], [4.18, 2.02, 12.87], [4.19, -0.19, 12.76], [4.16, -2.2, 12.5], [6.33, -2.2, 12.68], [6.31, -4.29, 12.83], [2.0, 2.04, 12.86], [2.13, -0.12, 12.91], [2.05, -2.22, 12.85], [8.5, 1.94, 12.68], [4.27, -4.2, 12.75], [10.68, -0.07, 12.81], [0.14, -0.16, 12.95], [6.35, 4.1, 12.72], [6.32, -0.08, 14.79], [6.34, -2.18, 14.76], [8.47, -2.18, 14.82], [2.11, 2.03, 14.9], [4.21, 2.02, 14.83], [4.24, -0.1, 14.83], [4.22, -2.21, 14.78], [4.23, -4.32, 14.82], [6.32, -4.28, 14.87], [0.0, -0.09, 14.93], [2.16, -0.11, 14.92], [2.12, -2.22, 14.86], [8.48, 1.98, 14.81], [8.45, -0.09, 14.83], [10.56, -0.08, 14.8], [4.22, 4.14, 14.88], [6.31, 4.1, 14.89], [6.34, 2.01, 14.86], [6.32, -2.21, 16.9], [6.35, -4.31, 16.97], [2.14, 2.02, 17.0], [2.11, -0.09, 16.98], [4.24, -0.04, 16.96], [4.23, -2.21, 16.9], [4.23, -4.36, 16.97], [10.56, -0.11, 16.97], [-0.04, -0.06, 16.99], [6.33, 4.13, 16.97], [2.12, -2.23, 16.94], [8.44, 2.01, 16.94], [8.47, -0.07, 16.97], [8.45, -2.2, 16.93], [4.22, 4.12, 17.06], [4.23, 2.04, 16.99], [6.3, 2.01, 17.0], [6.34, -0.09, 16.91], [7.35, -3.94, 22.74], [7.36, -0.78, 22.72], [4.2, -0.77, 22.7], [4.2, 2.36, 22.88], [10.54, -0.74, 22.81], [4.2, -3.95, 22.7], [7.39, 2.4, 22.74], [1.05, -0.78, 22.73], [9.26, -2.19, 1.11], [9.27, 0.98, 1.09], [6.12, 0.95, 1.09], [6.12, 4.14, 1.11], [6.11, -5.36, 1.09], [6.09, -2.2, 1.08], [2.95, -2.2, 1.08], [2.93, 0.95, 1.1], [10.86, -0.6, 2.65], [4.52, -3.78, 2.63], [7.69, 2.56, 2.64], [1.35, -0.61, 2.65], [7.68, -3.79, 2.64], [7.68, -0.62, 2.64], [4.52, -0.62, 2.64], [4.52, 2.55, 2.67], [9.27, 0.98, 4.22], [2.94, -2.2, 4.22], [6.1, 4.14, 4.22], [6.1, -5.37, 4.23], [6.1, -2.2, 4.23], [6.1, 0.97, 4.21], [2.93, 0.97, 4.24], [9.26, -2.2, 4.21], [4.51, -3.78, 5.79], [4.51, -0.62, 5.79], [1.36, -0.59, 5.8], [7.67, -3.79, 5.78], [7.67, -0.62, 5.76], [7.69, 2.57, 5.77], [4.51, 2.55, 5.76], [10.85, -0.6, 5.76], [6.08, -2.22, 7.38], [6.11, 0.95, 7.33], [2.93, 0.98, 7.4], [9.21, -2.2, 7.29], [9.23, 1.01, 7.36], [2.95, -2.18, 7.37], [6.14, 4.16, 7.31], [6.08, -5.38, 7.4], [7.65, -0.64, 8.89], [7.64, 2.61, 8.89], [4.6, 2.65, 8.75], [10.72, -0.7, 8.78], [4.49, -3.81, 8.97], [4.52, -0.6, 8.97], [1.34, -0.67, 8.98], [7.71, -3.73, 8.89], [8.96, 1.25, 10.56], [3.21, -2.21, 10.47], [6.05, 3.99, 10.55], [5.03, -6.01, 10.87], [6.17, 0.68, 10.54], [3.87, 1.75, 10.92], [9.15, -2.08, 10.49], [7.54, -5.28, 10.67]]}, "notes_on_the_results": {"doubts": ["For Cl as an interstitial, or on a site beside an interstitial W atom, at the interface: its highest hop along [-100] moves 4 atoms at once, by 6.9 Å in all, in a cell only 9.0 Å wide, so its barrier may depend on that width."]}, "run_times": ["search for forms and paths on the learned potential PET-MAD, 35 runs (127 to 144 atoms): 1 to 1,812 s each on 8 vCPUs (AMD EPYC, AMD EPYC 9755, Intel Xeon).", "search for forms and paths on the learned potential PET-MAD, 3 runs (142 to 144 atoms): 22 to 6,754 s each on 16 vCPUs (AMD EPYC, AMD EPYC 9755).", "force constants on the learned potential PET-MAD, from which DFT's optimiser starts, 25 runs (142 to 144 atoms): 36 to 221 s each on 8 vCPUs (AMD EPYC, AMD EPYC 9755, Intel Xeon).", "r²SCAN relaxations of forms, paths and saddles in the DFT code, 32 runs (142 to 144 atoms): 23 to 394 s each on one H100.", "r²SCAN single point, with a search for lower electronic states, in the DFT code, 25 runs (127 to 144 atoms): 34 to 60 s each on one H100.", "PBEsol stresses of the perfect crystal, for its lattice, in the DFT code (1 atoms): 4 s on 16 vCPUs (AMD EPYC).", "PBEsol single point, with a search for lower electronic states, in the DFT code, 15 runs (127 to 144 atoms): 16 to 38 s each on one H100.", "RPBE stresses of the perfect crystal, for its lattice, in the DFT code (1 atoms): 5 s on 16 vCPUs (AMD EPYC).", "RPBE single point, with a search for lower electronic states, in the DFT code, 15 runs (127 to 144 atoms): 15 to 39 s each on one H100.", "r²SCAN single point, with a search for lower electronic states, in the DFT code, 2 runs (128 to 143 atoms): 710 to 775 s each on 16 vCPUs (Intel Xeon).", "PBEsol single point, with a search for lower electronic states, in the DFT code, 2 runs (128 to 143 atoms): 151 to 383 s each on 16 vCPUs (Intel Xeon).", "RPBE single point, with a search for lower electronic states, in the DFT code, 2 runs (128 to 143 atoms): 161 to 358 s each on 16 vCPUs (AMD EPYC 9R45, Intel Xeon).", "r²SCAN relaxations of forms, paths and saddles in the DFT code, 6 runs (127 to 129 atoms): 270 to 1,501 s each on 8 vCPUs (AMD EPYC, AMD EPYC 9755)."]}